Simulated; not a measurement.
{"formula": "Y3MnInS7", "space_group": "P6_3", "property": "magnetic ground state among collinear orders", "method": {"name": "r²SCAN", "program": "dft", "known_error": "On insulators without a U in our tests, it told rightly whether a magnet has a net moment or is an antiferromagnet in 124 of 135, missed measured ordered moments by 0.4 μB on average, and gave an order to 9 of 22 that really have none. Its competing phases and elements may have used any of our builds. Put on one zero, their energies agreed within 0.13 meV per atom in nine of ten, but about one magnetic run in fifty ended in another state."}, "notes": ["The moments are spins alone, and a site's is that within a sphere whose radius is about 0.4 of its atom's shortest bond."], "caution": "Some of these results are doubtful; see the notes after them.", "values": {"magnetic_order": "antiferromagnetic", "kind_of_order_is_decided_in_this_method": true, "net_moment_μB_per_formula_unit": 0.0, "site_moments_μB": {"Mn": [4.21, -4.21]}, "list_of_orders": [{"order": "the ground state's order (spins opposed in all of the Mn–Mn pairs at 3.17 Å and none at 9.75 Å)", "energy_meV_per_magnetic_atom": -74}, {"order": "spins opposed in all of the Mn–Mn pairs at 3.17 Å and 2/3 at 9.75 Å", "energy_meV_per_magnetic_atom": -74}, {"order": "spins opposed in half of the Mn–Mn pairs at 3.17 Å and none at 9.75 Å", "energy_meV_per_magnetic_atom": -40}, {"order": "spins opposed in half of the Mn–Mn pairs at 3.17 Å and 2/3 at 9.75 Å", "energy_meV_per_magnetic_atom": -39}, {"order": "parallel spins", "energy_meV_per_magnetic_atom": 0}]}, "structure": {"cell": {"a": 9.745, "c": 6.328}, "sites": [["Y", "6c", 0.1522, 0.3783, 0], ["Mn", "2a", 0, 0, 0.3263], ["In", "2b", "1/3", "2/3", 0.4346], ["S", "2b", "1/3", "2/3", 0.8136], ["S", "6c", 0.0796, 0.5683, 0.25], ["S", "6c", 0.1078, 0.2408, 0.5964]], "relaxed_in": "r²SCAN", "starting_structure": "a guess, made by putting other elements into a known structure and scaling its cell"}, "ground_state": {"method": "r²SCAN", "program": "dft", "energy_above_hull_meV_per_atom": 49}, "notes_on_the_results": {"notes": ["By their coarse meshes of k-points, the list's energies can be several meV off.", "Spins are opposed in all of the Mn–Mn pairs at 3.16 Å. The spins form alternating (001) layers, 3.2 Å apart.", "This is the lowest state found from six collinear starts. The list's distances and energies, per Mn, are from rougher runs with fewer k-points, on the structure relaxed from parallel spins. With the two compared states relaxed and with the full k-points, this state lies 76 meV per Mn below parallel spins. The list leaves out further states, from −0.4 up.", "Without a U, the gap in r²SCAN of a compound with moments on an open d shell can be several times too narrow."]}}